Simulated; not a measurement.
{"series": "Core-level shifts of the host's atoms around an interstitial guest in orthorhombic Si₂N₂O", "what_changes": "the guest and the charge, and with them at times the shape or the kind of site", "about": "These values are gathered from the members' own records, and the series may have further members that aren't given here. A pair of members is compared in the methods that have both. The methods disagree on it if two put it in opposite orders, each by more than any stated margin, and it's otherwise too close to tell if one is within that margin. Signs are counted likewise. A percentage is null where the mean size is within the margin. Agreement between methods doesn't show that they're right.", "quantities": [{"quantity": "the N 1s shift of any N that is bonded to H, or else of the defect's own N, or else of the one whose bonds it changes most, or if our count of bonds finds none, of the one within 5.5 Å that has the largest initial-state shift, against its own site in the perfect crystal (or, if it's on none, the mean of the sites), in eV", "methods_and_checks": ["Each is a ΔSCF shift in VASP, with a whole core hole, on r²SCAN's structure in a cell of 160 sites, and is positive for a higher binding energy. A small v is a vacancy. This method missed its lab check: r²SCAN's shifts of hosts' atoms were a mean 56% off those measured for the same bonds at surfaces, at interfaces and in films, mostly too large at charged defects and too small at neutral ones, and its shifts of guests were 89% off. That of Si–H in silicon had the wrong sign, and no metal's line was checked."], "members": [{"member": "H_i(+1)", "note": "The N is on or near a site of its own, 1.0 Å from the nearest part of the defect, and has 1 H at 1.04 Å and 3 Si at 1.83 to 1.85 Å.", "r²SCAN": 3.16, "HSE06": 3.19, "PBEsol": 3.0}, {"member": "H_i(-1)", "note": "The N is on or near a site of its own, 3.5 Å from the nearest part of the defect, and has 3 Si at 1.69 to 1.98 Å. It was chosen for its initial-state shift.", "r²SCAN": -1.67, "HSE06": -1.68, "PBEsol": -1.59}], "agreement": {"margin": 0.1, "all methods": {"on_each_member's_sign": {"agree": 2, "disagree": 0}, "on_each_pair's_order": {"agree": 1, "disagree": 0}}, "HSE06 against r²SCAN": {"on_each_member's_sign": {"agree": 2, "disagree": 0}, "on_each_pair's_order": {"agree": 1, "disagree": 0}, "mean_difference": 0.01, "mean_absolute_difference_as_percent_of_the_mean_size": 0.8, "mean_absolute_difference_in_changes_between_members_as_percent_of_their_mean_size": 0.8}, "PBEsol against r²SCAN": {"on_each_member's_sign": {"agree": 2, "disagree": 0}, "on_each_pair's_order": {"agree": 1, "disagree": 0}, "mean_difference": -0.04, "mean_absolute_difference_as_percent_of_the_mean_size": 5.0, "mean_absolute_difference_in_changes_between_members_as_percent_of_their_mean_size": 5.0}}}, {"quantity": "the Si 2p shift of the defect's own Si, or else of the one whose bonds it changes most, or if our count of bonds finds none, of the one within 5.5 Å that has the largest initial-state shift, against its own site in the perfect crystal (or, if it's on none, the mean of the sites), in eV", "methods_and_checks": ["Each is a ΔSCF shift in VASP, with a whole core hole, on r²SCAN's structure in a cell of 160 sites, and is positive for a higher binding energy. A small v is a vacancy. This method missed its lab check: r²SCAN's shifts of hosts' atoms were a mean 56% off those measured for the same bonds at surfaces, at interfaces and in films, mostly too large at charged defects and too small at neutral ones, and its shifts of guests were 89% off. That of Si–H in silicon had the wrong sign, and no metal's line was checked. In our tests on a few gas molecules, the frozen core of this PAW file for Si made Si 2p shifts about 10% larger than all-electron ΔSCF's in PySCF with bonds to F or Cl, and about 20% with bonds to O."], "members": [{"member": "H_i(+1)", "note": "The Si is on or near a site of its own, 2.2 Å from the nearest part of the defect, and has 1 O at 1.61 Å and 3 N at 1.70 to 1.83 Å. It was chosen for its initial-state shift.", "r²SCAN": 1.23, "HSE06": 1.25, "PBEsol": 1.18}, {"member": "H_i(-1)", "note": "The Si is on or near a site of its own, 1.5 Å from the nearest part of the defect, and has 1 H at 1.52 Å, 1 O at 1.66 Å and 3 N at 1.77 to 1.98 Å.", "r²SCAN": -1.59, "HSE06": -1.6, "PBEsol": -1.57}], "agreement": {"margin": 0.1, "all methods": {"on_each_member's_sign": {"agree": 2, "disagree": 0}, "on_each_pair's_order": {"agree": 1, "disagree": 0}}, "HSE06 against r²SCAN": {"on_each_member's_sign": {"agree": 2, "disagree": 0}, "on_each_pair's_order": {"agree": 1, "disagree": 0}, "mean_difference": 0.005, "mean_absolute_difference_as_percent_of_the_mean_size": 1.1, "mean_absolute_difference_in_changes_between_members_as_percent_of_their_mean_size": 1.1}, "PBEsol against r²SCAN": {"on_each_member's_sign": {"agree": 2, "disagree": 0}, "on_each_pair's_order": {"agree": 1, "disagree": 0}, "mean_difference": -0.015, "mean_absolute_difference_as_percent_of_the_mean_size": 2.5, "mean_absolute_difference_in_changes_between_members_as_percent_of_their_mean_size": 2.5}}}, {"quantity": "the O 1s shift of any O that is bonded to H, or else of the defect's own O, or else of the one whose bonds it changes most, or if our count of bonds finds none, of the one within 5.5 Å that has the largest initial-state shift, against its own site in the perfect crystal (or, if it's on none, the mean of the sites), in eV", "methods_and_checks": ["Each is a ΔSCF shift in VASP, with a whole core hole, on r²SCAN's structure in a cell of 160 sites, and is positive for a higher binding energy. A small v is a vacancy. This method missed its lab check: r²SCAN's shifts of hosts' atoms were a mean 56% off those measured for the same bonds at surfaces, at interfaces and in films, mostly too large at charged defects and too small at neutral ones, and its shifts of guests were 89% off. That of Si–H in silicon had the wrong sign, and no metal's line was checked."], "members": [{"member": "H_i(+1)", "note": "The O is on or near a site of its own, 3.6 Å from the nearest part of the defect, and has 2 Si at 1.61 to 1.66 Å. It was chosen for its initial-state shift.", "r²SCAN": 1.04, "HSE06": 1.05, "PBEsol": 1.01}, {"member": "H_i(-1)", "note": "The O is on or near a site of its own, 2.2 Å from the nearest part of the defect, and has 2 Si at 1.61 to 1.66 Å. It was chosen for its initial-state shift.", "r²SCAN": -1.49, "HSE06": -1.49, "PBEsol": -1.42}], "agreement": {"margin": 0.1, "all methods": {"on_each_member's_sign": {"agree": 2, "disagree": 0}, "on_each_pair's_order": {"agree": 1, "disagree": 0}}, "HSE06 against r²SCAN": {"on_each_member's_sign": {"agree": 2, "disagree": 0}, "on_each_pair's_order": {"agree": 1, "disagree": 0}, "mean_difference": 0.005, "mean_absolute_difference_as_percent_of_the_mean_size": 0.4, "mean_absolute_difference_in_changes_between_members_as_percent_of_their_mean_size": 0.4}, "PBEsol against r²SCAN": {"on_each_member's_sign": {"agree": 2, "disagree": 0}, "on_each_pair's_order": {"agree": 1, "disagree": 0}, "mean_difference": 0.02, "mean_absolute_difference_as_percent_of_the_mean_size": 4.0, "mean_absolute_difference_in_changes_between_members_as_percent_of_their_mean_size": 4.0}}}]}